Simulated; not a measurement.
{"material": "I4/mcm Nb₅Si₃(110) on Fm-3m ZrO₂(110)", "family": "metals on semiconductors and insulators", "design": {"substrate": "ZrO2 Fm-3m", "film": "Nb5Si3", "fit": 1}, "method": "One abrupt interface between two stoichiometric slabs in vacuum, at 0 K, with the film strained to the substrate. Indices are on the axes of each space group's standard setting. Each crystal was relaxed beforehand in r²SCAN+rVV10 in VASP. The learned potential PET-MAD ranked its faces and endings, and with D3 chose the arrangement, and but for magnetic metals and some other magnets set the film's thinning and inner displacements and each slab's far face, which DFT holds as they are. r²SCAN+rVV10 in our DFT code (PAW, 480 eV, dipole correction) relaxed up to 6 Å on each side of the interface, and the same atoms of each slab alone, for up to three pairs of endings. The values are those of the pair with the highest work of separation less the cost of its two cuts, which is the potential's less what the bare slabs gain in DFT. Band edges are those of the unstrained bulk crystals in HSE06, plus any spin–orbit shift from r²SCAN in VASP, lined up by the atoms' potentials in each slab's middle, and followed to the interface along any field there.", "check_against_measurements": {"summary": "The barriers were compared with published measurements on 249 pairs, whatever face was measured and with a pair's two barriers related by its measured gap, and were 0.45 eV off for electrons and 0.53 for holes (root mean square), with the largest misses on wide gaps. Their differences between two substrates under one metal beat predicting none, though for electrons only narrowly without the gaps of over 5 eV, but those between two metals on one substrate didn't: they were 0.44 eV off against 0.38, though 70% of those measured at 0.2 eV or more had the right sign. The works were compared with those of 62 pairs, mostly from liquid drops on ceramics or glass and then raised by 28% (the median by which the solid metals' calculated surface energies exceed their liquids' measured surface tensions), and were 0.76 J/m² too high on average, most of all on nitrides, SiC and diamond, and their differences were worse than predicting none (1.04 against 0.54 J/m²). The dipole is unchecked. Where two metals' barriers were calculated to differ by 0.65 eV or more, the measured difference was typically a third of that, so a ranking of metals is the calculation's, and may not hold in real contacts. The 25 electron barriers that were calculated at 0.6 eV or less, with 1.5 eV or more for holes, were 0.5 eV too low on average. About a fifth of the library was added after this comparison: most of its magnets, ordered alloys and semimetals, every crystal of over 24 atoms, and those with Pr, Nd or a noble gas. Eleven electron barriers with those metals, seven of them Cr's, were then 0.77 eV off, or 0.43 without Cr on BN, which was 2.2 eV too low. Three more were stopped unfinished.", "properties": {"electron barrier": {"bar": "missed, with an error in a change of substrate of 0.63 eV, against a bar of 0.40 and 1.31 for predicting no change", "least_change_taken_as_resolved": "0.65 eV"}, "hole barrier": {"bar": "missed, with an error in a change of substrate of 0.80 eV, against a bar of 0.40 and 1.71 for predicting no change", "least_change_taken_as_resolved": "0.8 eV"}}, "failed": {"a barrier's change between two metals on one substrate": "an error of 0.44 eV, against a bar of 0.40 and 0.38 for predicting no change", "work of separation": "an error in a change of 1.04 J/m², against a bar of 0.45 and 0.54 for predicting no change"}}, "known_limit": "Against measurements of liquid metals on crystals with a gap, this method's works of separation did worse than predicting no change. They are those of ideal, clean faces, and can be many times the measured ones, above all on diamond, SiC and nitrides. Our DFT code often warns that a k-mesh, which is shifted off Γ, lacks the crystal's symmetry. For 107 bulk crystals with that warning, the HSE06 gaps were within 0.1 eV of VASP's. Its effect on the slabs is untested.", "warnings": ["Nothing tests how far the two crystals would react in time, or whether this interface could be grown. Other faces, endings or oxygen contents can give very different values."], "substrate": {"formula": "ZrO2", "space_group": "Fm-3m", "lattice_lengths_A": [5.081, 5.081, 5.081], "face": "(110)", "cells_in_the_ending": 1, "outer_planes_before_relaxing": "ZrO₂, ZrO₂ at 1.8 Å", "on_the_relaxed_bare_face": "each element's outermost atom lies at a depth of 0.0 Å for O and 0.3 Å for Zr", "hse06_gap_eV": 5.0, "r2scan_rvv10_gap_without_spin_orbit_coupling_eV": 3.89, "spin_orbit_coupling_included": true, "bare_ionisation_energy_eV": 6.54, "bare_electron_affinity_eV": 1.55}, "film": {"formula": "Nb5Si3", "space_group": "I4/mcm", "lattice_lengths_A": [10.031, 10.031, 5.051], "face": "(110)", "cells_in_the_ending": 1, "outer_planes_before_relaxing": "Nb₂Si₂, Nb₂ at 1.5 Å, Nb₂Si at 2.5 Å", "on_the_relaxed_bare_face": "each element's outermost atom lies at a depth of 0.0 Å for Si and 0.0 Å for Nb", "note": "The lattice lengths are the unstrained crystal's, and the bare levels the strained film's.", "bare_work_function_eV": 4.37}, "fit": "2 cells of Nb₅Si₃(110) on 4 of ZrO₂(110), with [001] along [001], in 73.0 Å² and 196 atoms; the film is strained by +1.3% and +0.6% in the plane and −0.4% along its normal", "values": {"electron_barrier_eV": 1.19, "hole_barrier_eV": 3.81, "work_of_separation_J_per_m2": 2.05, "shortest_distance_across_A": 2.07, "interface_dipole_eV": 1.63}, "standard_errors": {"work_of_separation_J_per_m2": 0.02, "electron_barrier_eV": 0.16, "hole_barrier_eV": 0.16, "interface_dipole_eV": 0.01, "shortest_distance_across_A": 0.03}, "definitions": {"electron_barrier_eV": "The substrate's conduction edge less the Fermi level.", "hole_barrier_eV": "The Fermi level less the substrate's valence edge.", "work_of_separation_J_per_m2": "The energy to part the interface into two relaxed slabs, with the film still strained.", "shortest_distance_across_A": "The shortest distance between an atom of the substrate and one of the film.", "interface_dipole_eV": "How far joining raises the film's levels against the substrate's, from where a common vacuum level puts them.", "standard_errors": "Rough allowances for tied endings, a field in a slab, charge in r²SCAN's bands or a semimetal's gap on the k-mesh. They aren't statistical, and leave out the method's own error."}, "search": ["the learned potential PET-MAD, with D3's dispersion, relaxed 30 placings of 3 pairs of endings, and has a work of separation of 2.39 J/m² for this one", "ZrO₂ ends, before relaxing and in one cell of its face, in ZrO₂, ZrO₂ at 1.8 Å", "Nb₅Si₃ ends, before relaxing and in one cell of its face, in Nb₂Si₂, Nb₂ at 1.5 Å, Nb₂Si at 2.5 Å"], "other_endings": ["in the same DFT with Nb₅Si₃ ending in Nb₂, Nb₂Si at 1.0 Å, Si₂ at 2.1 Å, which ranks 0.05 J/m² behind: electron barrier 0.86 eV, hole barrier 4.14 eV, dipole +1.62 eV and work of separation 2.00 J/m², with a bare work function of 4.02 eV for Nb₅Si₃ and Nb–O nearest across (its joined cell's furthest atom, of O, moved 0.77 Å)", "in the same DFT with Nb₅Si₃ ending in Si₂, Nb₂Si at 1.1 Å, Nb₂ at 2.1 Å, which ranks 0.73 J/m² behind: electron barrier 0.90 eV, hole barrier 4.10 eV, dipole +2.43 eV and work of separation 1.41 J/m², with a bare work function of 4.87 eV for Nb₅Si₃ and Si–O nearest across (its joined cell's furthest atom, of Zr, moved 0.26 Å)", "another pair of endings ties with the first, in this ranking or in the potential's alone, so its values could have come first"], "bonding": "shortest distance across 2.07 Å (Nb–O, the film's atom first); contacts within 1.17 times their covalent radii and 0.7 Å of both atoms' shortest: Nb–O 5.5 per nm² at 2.07–2.12 Å, Si–Zr 2.7 per nm² at 2.78 Å, Nb–Zr 2.7 per nm² at 3.77–3.78 Å", "structure": {"cell_A": [[0.0, 5.081, 0.0], [-14.37, 0.0, 0.0], [0.0, 0.0, 46.08]], "symbols": "Zr O O Zr O O Zr O O Zr O O Zr O O Zr O O Zr O O Zr O O Zr O O Zr O O Zr O O Zr O O Zr O O Zr O O Zr O O Zr O O Zr O O Zr O O Zr O O Zr O O Zr O O Zr O O Zr O O Zr O O Zr O O Zr O O Zr O O Zr O O Zr O O Zr O O Zr O O Zr O O Zr O O Zr O O Zr O O Zr O O Zr O O Zr O O Zr O O Zr O O Zr O O Zr O O Zr O O Zr O O Nb Nb Si Nb Nb Si Si Nb Nb Si Nb Nb Nb Nb Si Si Nb Nb Si Nb Nb Si Si Nb Nb Si Nb Nb Nb Nb Si Si Nb Nb Si Nb Nb Si Si Nb Nb Si Nb Nb Nb Nb Si Si Nb Nb Si Nb Nb Si Si Nb Nb Si Nb Nb Nb Nb Si Si", "substrate_atoms": 132, "positions_from_the_learned_potential_A": [[-10.78, 5.08, 6.9], [-8.98, 1.23, 6.64], [-8.98, 3.86, 6.64], [-8.98, 2.54, 8.29], [-10.78, 3.8, 8.48], [-10.78, 1.27, 8.48], [-10.78, 0.0, 10.34], [-8.98, 1.27, 10.27], [-8.98, 3.82, 10.27], [-8.98, 2.54, 12.06], [-10.78, 3.81, 12.06], [-10.78, 1.27, 12.06], [-10.78, 0.0, 13.86], [-8.98, 1.27, 13.86], [-8.98, 3.81, 13.86], [-8.98, 2.54, 15.65], [-10.78, 3.81, 15.65], [-10.78, 1.27, 15.65], [-10.78, 0.0, 17.45], [-8.98, 1.27, 17.45], [-8.98, 3.81, 17.45], [-8.98, 2.54, 19.24], [-10.78, 3.81, 19.24], [-10.78, 1.27, 19.24], [-10.76, 5.05, 20.99], [-8.98, 1.12, 21.08], [-8.99, 3.65, 21.06], [-8.98, 2.55, 22.92], [-10.72, 3.94, 22.87], [-10.76, 1.41, 22.9], [-10.96, 0.05, 24.56], [-8.99, 1.0, 24.81], [-8.91, 3.58, 24.82], [-7.18, 5.08, 6.9], [-5.39, 1.23, 6.64], [-5.39, 3.86, 6.64], [-5.39, 2.54, 8.29], [-7.18, 3.8, 8.48], [-7.18, 1.27, 8.48], [-7.19, 0.0, 10.34], [-5.39, 1.27, 10.27], [-5.39, 3.82, 10.27], [-5.39, 2.54, 12.06], [-7.19, 3.81, 12.06], [-7.19, 1.27, 12.06], [-7.19, 0.0, 13.86], [-5.39, 1.27, 13.86], [-5.39, 3.81, 13.86], [-5.39, 2.54, 15.65], [-7.19, 3.81, 15.65], [-7.19, 1.27, 15.65], [-7.19, 0.0, 17.45], [-5.39, 1.27, 17.45], [-5.39, 3.81, 17.45], [-5.39, 2.54, 19.24], [-7.19, 3.81, 19.24], [-7.19, 1.27, 19.24], [-7.2, 5.05, 20.99], [-5.4, 1.14, 21.07], [-5.38, 3.69, 21.06], [-5.4, 2.56, 22.9], [-7.23, 3.93, 22.83], [-7.21, 1.4, 22.9], [-7.04, 0.03, 24.54], [-5.35, 1.2, 24.57], [-5.38, 3.8, 24.55], [-3.59, 5.08, 6.9], [-1.8, 1.23, 6.64], [-1.8, 3.86, 6.64], [-1.79, 2.54, 8.29], [-3.59, 3.8, 8.48], [-3.59, 1.27, 8.48], [-3.59, 0.0, 10.34], [-1.8, 1.27, 10.27], [-1.8, 3.82, 10.27], [-1.8, 2.54, 12.06], [-3.59, 3.81, 12.06], [-3.59, 1.27, 12.06], [-3.59, 0.0, 13.86], [-1.8, 1.27, 13.86], [-1.8, 3.81, 13.86], [-1.8, 2.54, 15.65], [-3.59, 3.81, 15.65], [-3.59, 1.27, 15.65], [-3.59, 0.0, 17.45], [-1.8, 1.27, 17.45], [-1.8, 3.81, 17.45], [-1.8, 2.54, 19.24], [-3.59, 3.81, 19.24], [-3.59, 1.27, 19.24], [-3.62, 5.07, 20.97], [-1.79, 1.17, 21.04], [-1.8, 3.7, 21.03], [-1.8, 2.56, 22.78], [-3.53, 3.89, 22.8], [-3.54, 1.38, 22.85], [-3.68, 0.01, 24.45], [-1.8, 1.06, 24.91], [-1.77, 3.62, 24.78], [-14.37, 5.08, 6.9], [-12.57, 1.23, 6.64], [-12.57, 3.86, 6.64], [-12.57, 2.54, 8.29], [-14.37, 3.8, 8.48], [-14.37, 1.27, 8.48], [-0.0, 0.0, 10.34], [-12.57, 1.27, 10.27], [-12.57, 3.82, 10.27], [-12.57, 2.54, 12.06], [0.0, 3.81, 12.06], [0.0, 1.27, 12.06], [0.0, 0.0, 13.86], [-12.57, 1.27, 13.86], [-12.57, 3.81, 13.86], [-12.57, 2.54, 15.65], [0.0, 3.81, 15.65], [0.0, 1.27, 15.65], [0.0, 0.0, 17.45], [-12.57, 1.27, 17.45], [-12.57, 3.81, 17.45], [-12.57, 2.54, 19.24], [0.0, 3.81, 19.24], [0.0, 1.27, 19.24], [-14.35, 5.07, 20.96], [-12.57, 1.14, 21.07], [-12.57, 3.7, 21.06], [-12.57, 2.57, 22.9], [-0.06, 3.89, 22.78], [-0.06, 1.38, 22.85], [-14.31, 0.0, 24.45], [-12.63, 1.21, 24.57], [-12.61, 3.81, 24.54], [-13.42, 2.22, 39.44], [-4.51, 2.23, 39.44], [-1.78, 2.23, 38.88], [-3.3, 4.77, 38.42], [-0.26, 4.77, 38.42], [-5.37, 3.5, 37.4], [-5.38, 0.96, 37.4], [-0.33, 2.23, 36.52], [-3.24, 2.23, 36.53], [-1.78, 4.77, 36.26], [-4.32, 4.77, 35.36], [-13.61, 4.77, 35.36], [-1.78, 3.5, 33.96], [-1.78, 0.96, 33.96], [-13.8, 2.23, 33.96], [-4.14, 2.23, 33.96], [-13.59, 4.77, 32.52], [-4.35, 4.77, 32.52], [-1.78, 4.77, 31.7], [-3.27, 2.23, 31.44], [-0.29, 2.23, 31.44], [-5.39, 0.96, 30.4], [-5.38, 3.5, 30.4], [-0.36, 4.77, 29.56], [-3.21, 4.77, 29.56], [-1.78, 2.27, 29.25], [-4.32, 2.22, 28.3], [-13.62, 2.22, 28.3], [-1.79, 0.96, 26.96], [-1.78, 3.51, 26.8], [-13.83, 4.75, 27.18], [-4.11, 4.74, 27.18], [-6.24, 4.76, 39.44], [-11.7, 4.77, 39.44], [-8.97, 4.77, 38.88], [-10.49, 2.23, 38.42], [-7.45, 2.23, 38.42], [-12.56, 0.96, 37.4], [-12.56, 3.5, 37.4], [-7.51, 4.77, 36.52], [-10.42, 4.77, 36.53], [-8.97, 2.23, 36.26], [-11.51, 2.23, 35.36], [-6.43, 2.23, 35.36], [-8.97, 0.96, 33.96], [-8.97, 3.5, 33.96], [-6.61, 4.77, 33.96], [-11.33, 4.77, 33.96], [-6.41, 2.23, 32.52], [-11.53, 2.23, 32.52], [-8.97, 2.23, 31.69], [-10.45, 4.78, 31.43], [-7.49, 4.77, 31.43], [-12.55, 3.5, 30.4], [-12.55, 0.96, 30.4], [-7.54, 2.22, 29.52], [-10.39, 2.24, 29.52], [-8.97, 4.76, 29.22], [-11.48, 4.78, 28.24], [-6.46, 4.76, 28.25], [-8.96, 3.5, 26.81], [-8.98, 1.0, 26.92], [-6.62, 2.21, 27.07], [-11.32, 2.25, 27.07]], "relaxed_positions_A": [[-10.78, 5.08, 6.9], [-8.98, 1.23, 6.64], [-8.98, 3.86, 6.64], [-8.98, 2.54, 8.29], [-10.78, 3.8, 8.48], [-10.78, 1.27, 8.48], [-10.78, 0.0, 10.34], [-8.98, 1.27, 10.27], [-8.98, 3.82, 10.27], [-8.98, 2.54, 12.06], [-10.78, 3.81, 12.06], [-10.78, 1.27, 12.06], [-10.78, 0.0, 13.86], [-8.98, 1.27, 13.86], [-8.98, 3.81, 13.86], [-8.98, 2.54, 15.65], [-10.78, 3.81, 15.65], [-10.78, 1.27, 15.65], [-10.78, 0.0, 17.45], [-8.98, 1.27, 17.45], [-8.98, 3.81, 17.45], [-8.98, 2.54, 19.24], [-10.78, 3.81, 19.24], [-10.78, 1.27, 19.24], [-10.75, 5.04, 21.02], [-8.98, 1.08, 21.03], [-8.98, 3.61, 21.06], [-8.98, 2.56, 23.01], [-10.72, 3.92, 22.86], [-10.74, 1.38, 22.87], [-10.92, 0.03, 24.54], [-8.98, 1.08, 24.78], [-8.98, 3.67, 24.81], [-7.18, 5.08, 6.9], [-5.39, 1.23, 6.64], [-5.39, 3.86, 6.64], [-5.39, 2.54, 8.29], [-7.18, 3.8, 8.48], [-7.18, 1.27, 8.48], [-7.19, 0.0, 10.34], [-5.39, 1.27, 10.27], [-5.39, 3.82, 10.27], [-5.39, 2.54, 12.06], [-7.19, 3.81, 12.06], [-7.19, 1.27, 12.06], [-7.19, 0.0, 13.86], [-5.39, 1.27, 13.86], [-5.39, 3.81, 13.86], [-5.39, 2.54, 15.65], [-7.19, 3.81, 15.65], [-7.19, 1.27, 15.65], [-7.19, 0.0, 17.45], [-5.39, 1.27, 17.45], [-5.39, 3.81, 17.45], [-5.39, 2.54, 19.24], [-7.19, 3.81, 19.24], [-7.19, 1.27, 19.24], [-7.21, 5.04, 21.01], [-5.39, 1.1, 21.06], [-5.4, 3.65, 21.06], [-5.4, 2.55, 22.91], [-7.25, 3.92, 22.85], [-7.22, 1.38, 22.87], [-7.04, 0.03, 24.53], [-5.36, 1.2, 24.55], [-5.38, 3.79, 24.54], [-3.59, 5.08, 6.9], [-1.8, 1.23, 6.64], [-1.8, 3.86, 6.64], [-1.79, 2.54, 8.29], [-3.59, 3.8, 8.48], [-3.59, 1.27, 8.48], [-3.59, 0.0, 10.34], [-1.8, 1.27, 10.27], [-1.8, 3.82, 10.27], [-1.8, 2.54, 12.06], [-3.59, 3.81, 12.06], [-3.59, 1.27, 12.06], [-3.59, 0.0, 13.86], [-1.8, 1.27, 13.86], [-1.8, 3.81, 13.86], [-1.8, 2.54, 15.65], [-3.59, 3.81, 15.65], [-3.59, 1.27, 15.65], [-3.59, 0.0, 17.45], [-1.8, 1.27, 17.45], [-1.8, 3.81, 17.45], [-1.8, 2.54, 19.24], [-3.59, 3.81, 19.24], [-3.59, 1.27, 19.24], [-3.59, 5.06, 21.0], [-1.8, 1.1, 21.01], [-1.8, 3.63, 21.04], [-1.8, 2.56, 22.91], [-3.54, 3.89, 22.81], [-3.54, 1.38, 22.83], [-3.68, 0.0, 24.46], [-1.8, 1.11, 24.85], [-1.8, 3.68, 24.78], [-14.37, 5.08, 6.9], [-12.57, 1.23, 6.64], [-12.57, 3.86, 6.64], [-12.57, 2.54, 8.29], [-14.37, 3.8, 8.48], [-14.37, 1.27, 8.48], [-0.0, 0.0, 10.34], [-12.57, 1.27, 10.27], [-12.57, 3.82, 10.27], [-12.57, 2.54, 12.06], [0.0, 3.81, 12.06], [0.0, 1.27, 12.06], [0.0, 0.0, 13.86], [-12.57, 1.27, 13.86], [-12.57, 3.81, 13.86], [-12.57, 2.54, 15.65], [0.0, 3.81, 15.65], [0.0, 1.27, 15.65], [0.0, 0.0, 17.45], [-12.57, 1.27, 17.45], [-12.57, 3.81, 17.45], [-12.57, 2.54, 19.24], [0.0, 3.81, 19.24], [0.0, 1.27, 19.24], [-14.37, 5.06, 21.0], [-12.57, 1.1, 21.06], [-12.57, 3.65, 21.06], [-12.56, 2.55, 22.91], [-0.06, 3.89, 22.8], [-0.06, 1.38, 22.83], [-14.28, 0.01, 24.46], [-12.6, 1.2, 24.55], [-12.58, 3.8, 24.54], [-13.44, 2.32, 39.48], [-4.52, 2.33, 39.48], [-1.79, 2.33, 38.92], [-3.31, 4.87, 38.45], [-0.27, 4.87, 38.46], [-5.38, 3.6, 37.44], [-5.39, 1.06, 37.44], [-0.34, 2.33, 36.56], [-3.25, 2.33, 36.56], [-1.79, 4.87, 36.3], [-4.34, 4.87, 35.4], [-13.62, 4.87, 35.4], [-1.79, 3.6, 34.0], [-1.79, 1.06, 34.0], [-13.81, 2.33, 34.0], [-4.15, 2.33, 34.0], [-13.6, 4.87, 32.56], [-4.36, 4.88, 32.56], [-1.79, 4.87, 31.72], [-3.3, 2.33, 31.47], [-0.29, 2.33, 31.47], [-5.39, 1.06, 30.42], [-5.39, 3.6, 30.42], [-0.37, 4.88, 29.58], [-3.22, 4.88, 29.58], [-1.79, 2.35, 29.27], [-4.31, 2.34, 28.31], [-13.65, 2.34, 28.31], [-1.79, 1.08, 26.93], [-1.8, 3.61, 26.87], [-13.85, 4.88, 27.21], [-4.11, 4.88, 27.21], [-6.25, 4.86, 39.48], [-11.71, 4.87, 39.48], [-8.98, 4.87, 38.92], [-10.5, 2.33, 38.45], [-7.46, 2.33, 38.46], [-12.57, 1.06, 37.44], [-12.57, 3.6, 37.44], [-7.52, 4.87, 36.56], [-10.43, 4.87, 36.56], [-8.98, 2.33, 36.3], [-11.52, 2.33, 35.4], [-6.44, 2.33, 35.4], [-8.98, 1.06, 34.0], [-8.98, 3.6, 34.0], [-6.62, 4.87, 34.0], [-11.34, 4.87, 34.0], [-6.42, 2.33, 32.56], [-11.54, 2.34, 32.56], [-8.98, 2.33, 31.71], [-10.48, 4.87, 31.46], [-7.48, 4.87, 31.46], [-12.56, 3.6, 30.42], [-12.56, 1.06, 30.42], [-7.56, 2.33, 29.55], [-10.4, 2.33, 29.55], [-8.98, 4.88, 29.25], [-11.46, 4.87, 28.26], [-6.5, 4.87, 28.26], [-8.98, 3.62, 26.88], [-8.98, 1.09, 26.9], [-6.64, 2.33, 27.12], [-11.32, 2.33, 27.12]], "largest_force_eV_per_A": 0.048}, "run_times": ["structure search with the learned potential PET-MAD and D3 (196 atoms): 437 s on 16 vCPUs (Intel Xeon).", "r²SCAN+rVV10 potentials and edges of a bulk crystal in our DFT code (3 atoms): 3 s on 16 vCPUs (AMD EPYC).", "HSE06 band edges of a bulk crystal in our DFT code (3 atoms): 7 s on 16 vCPUs (Intel Xeon).", "r²SCAN+rVV10 relaxation of a slab in our DFT code, 7 runs (64 to 196 atoms): 56 to 1,656 s each on 16 vCPUs (AMD EPYC).", "r²SCAN+rVV10 single point of a slab in our DFT code, 7 runs (64 to 196 atoms): 27 to 428 s each on 16 vCPUs (AMD EPYC)."]}